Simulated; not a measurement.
{"series": "Wet etching of Si(OH)₂F–OSi(OH)₃ by H₃O⁺ (hydrolysis)", "what_changes": "the number of explicit waters", "about": "These values are gathered from the members' own records, and the series may have further members that aren't given here. A pair of members is compared in the methods that have both. The methods disagree on it if two put it in opposite orders, each by more than any stated margin, and it's otherwise too close to tell if one is within that margin. Signs are counted likewise. A percentage is null where the mean size is within the margin. Agreement between methods doesn't show that they're right.", "quantities": [{"quantity": "the free-energy barrier at 25 °C, in kJ/mol, as the largest rise from the separate reactants, their complex or an intermediate", "methods_and_checks": ["Each cluster is a free molecule, whose name gives the bond that breaks after a dash, or as atoms 1 and 2 of its SMILES, and one step's rate isn't a film's etch rate. The functionals' values are def2-TZVPD single points by PySCF 2.15.1, in SMD water unless another continuum is named, on B3LYP-D4's structures, which a learned potential proposed, and with B3LYP-D4's vibrations. Any CCSD(T) is Psi4 1.11's DLPNO, with MP2's correction to the basis limit and ωB97M-V's solvation. The separate reactants are the cluster alone, and the etchant with its waters, each at 1 mol/L but for water, which is pure. Every method's barrier is along the path whose top is the lowest found by ωB97M-V, though it may start from a minimum beside that path, and every method's highest free energy is on that same path, which needn't be the lowest by the other methods. These calculations missed their check against measurements. ωB97M-V's barriers are 13 kJ/mol (17%) off on average for molecules in water, and order 49 of 53 clearly different pairs rightly, but its differences are about as far off as the measured ones are large. Against films' etch rates it's 27 kJ/mol (30%) off for Si, Ge and their compounds, and 44 (54%) too low for metals' oxides. It orders only 24 of 35 clear pairs of films rightly, and wrongly makes nitride faster than silica in dilute HF, and Ge slower than Si in H₂O₂.", {"for": ["no further water molecules", "1 further water molecule"], "about": "The continuum alone hydrates a small ion too weakly, so with few waters the separate reactants lie too high, by tens of kJ/mol where there are none, and the levels above them are too low. The barrier can still be much higher, with so little water to carry a proton or hydrate the group that leaves."}, "Water's own path also runs in such a bath, so a barrier above water's doesn't mean that this etchant slows the step.", {"for": ["2 further water molecules", "3 further water molecules", "4 further water molecules", "6 further water molecules"], "about": "H₃O⁺ has to stay beside the bond, and one of its own few waters attacks, so its barrier is probably higher than in a bath. "}], "members": [{"member": "no further water molecules", "note": "Associative.", "ωB97M-V": 92.1, "PBE0-D3(BJ)": 103.8, "r²SCAN-D4": 99.4, "LC-ωPBE-D3(BJ)": 97.2, "CCSD(T)": 97.7, "ωB97M-V in C-PCM": 90.4}, {"member": "1 further water molecule", "note": "Associative.", "ωB97M-V": 88.8, "PBE0-D3(BJ)": 91.2, "r²SCAN-D4": 89.2, "LC-ωPBE-D3(BJ)": 90.7, "CCSD(T)": 95.2, "ωB97M-V in C-PCM": 87.2}, {"member": "2 further water molecules", "note": "Associative.", "PBE0-D3(BJ)": 83.8, "r²SCAN-D4": 77.5, "LC-ωPBE-D3(BJ)": 83.1, "ωB97M-V in C-PCM": 88.2}, {"member": "3 further water molecules", "note": "Associative.", "PBE0-D3(BJ)": 75.6, "r²SCAN-D4": 70.3, "LC-ωPBE-D3(BJ)": 79.0, "CCSD(T)": 91.0, "ωB97M-V in C-PCM": 85.6}, {"member": "4 further water molecules", "note": "Associative. Its record lists a doubt.", "PBE0-D3(BJ)": 63.7, "r²SCAN-D4": 60.2, "LC-ωPBE-D3(BJ)": 67.7, "ωB97M-V in C-PCM": 76.1}, {"member": "6 further water molecules", "note": "Associative.", "PBE0-D3(BJ)": 61.0, "r²SCAN-D4": 54.1, "LC-ωPBE-D3(BJ)": 68.9, "ωB97M-V in C-PCM": 75.5}]}, {"quantity": "the path's highest free energy above the separate reactants at 25 °C, in kJ/mol", "methods_and_checks": ["Each cluster is a free molecule, whose name gives the bond that breaks after a dash, or as atoms 1 and 2 of its SMILES, and one step's rate isn't a film's etch rate. The functionals' values are def2-TZVPD single points by PySCF 2.15.1, in SMD water unless another continuum is named, on B3LYP-D4's structures, which a learned potential proposed, and with B3LYP-D4's vibrations. Any CCSD(T) is Psi4 1.11's DLPNO, with MP2's correction to the basis limit and ωB97M-V's solvation. The separate reactants are the cluster alone, and the etchant with its waters, each at 1 mol/L but for water, which is pure. Every method's barrier is along the path whose top is the lowest found by ωB97M-V, though it may start from a minimum beside that path, and every method's highest free energy is on that same path, which needn't be the lowest by the other methods. These calculations missed their check against measurements. ωB97M-V's barriers are 13 kJ/mol (17%) off on average for molecules in water, and order 49 of 53 clearly different pairs rightly, but its differences are about as far off as the measured ones are large. Against films' etch rates it's 27 kJ/mol (30%) off for Si, Ge and their compounds, and 44 (54%) too low for metals' oxides. It orders only 24 of 35 clear pairs of films rightly, and wrongly makes nitride faster than silica in dilute HF, and Ge slower than Si in H₂O₂.", {"for": ["no further water molecules", "1 further water molecule"], "about": "The continuum alone hydrates a small ion too weakly, so with few waters the separate reactants lie too high, by tens of kJ/mol where there are none, and the levels above them are too low. The barrier can still be much higher, with so little water to carry a proton or hydrate the group that leaves."}, "Water's own path also runs in such a bath, so a barrier above water's doesn't mean that this etchant slows the step.", {"for": ["2 further water molecules", "3 further water molecules", "4 further water molecules", "6 further water molecules"], "about": "H₃O⁺ has to stay beside the bond, and one of its own few waters attacks, so its barrier is probably higher than in a bath. "}], "members": [{"member": "no further water molecules", "ωB97M-V": 85.7, "PBE0-D3(BJ)": 87.5, "r²SCAN-D4": 85.9, "LC-ωPBE-D3(BJ)": 88.0, "CCSD(T)": 92.5, "ωB97M-V in C-PCM": 69.8}, {"member": "1 further water molecule", "ωB97M-V": 88.8, "PBE0-D3(BJ)": 91.2, "r²SCAN-D4": 89.2, "LC-ωPBE-D3(BJ)": 90.7, "CCSD(T)": 95.2, "ωB97M-V in C-PCM": 87.2}, {"member": "2 further water molecules", "PBE0-D3(BJ)": 83.8, "r²SCAN-D4": 77.5, "LC-ωPBE-D3(BJ)": 83.1, "ωB97M-V in C-PCM": 88.2}, {"member": "3 further water molecules", "PBE0-D3(BJ)": 75.6, "r²SCAN-D4": 70.3, "LC-ωPBE-D3(BJ)": 79.0, "CCSD(T)": 91.0, "ωB97M-V in C-PCM": 85.6}, {"member": "4 further water molecules", "PBE0-D3(BJ)": 63.7, "r²SCAN-D4": 60.2, "LC-ωPBE-D3(BJ)": 67.7, "ωB97M-V in C-PCM": 76.1}, {"member": "6 further water molecules", "PBE0-D3(BJ)": 61.0, "r²SCAN-D4": 54.1, "LC-ωPBE-D3(BJ)": 68.9, "ωB97M-V in C-PCM": 75.5}]}]}